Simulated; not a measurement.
{"formula": "La2IrPt", "space_group": "P-3m1", "property": "plasma frequency and Fermi velocity", "method": {"name": "r²SCAN", "program": "The DFT code and BoltzTraP2 26.3.1", "known_error": "In our tests on 28 metals, its plasma frequencies missed the measured ones by 13% in the median and were mostly too high, most of all in the magnets Fe and FeSn, at 1.7 and 2.6 times the measured."}, "notes": ["BoltzTraP2 interpolated the bands from 231 irreducible k-points. The sums over the Fermi surface are at 300 K, without spin–orbit coupling. The plasma frequency is Drude's, unscreened. All electrons are taken to have one mean free path λ, which isn't calculated. Correlations that make electrons heavier are left out."], "structure": {"cell": {"a": 4.568, "c": 5.728}, "sites": [["La", "2d", "1/3", "2/3", 0.2397], ["Ir", "1a", 0, 0, 0], ["Pt", "1b", 0, 0, 0.5]], "relaxed_in": "r²SCAN", "starting_structure": "a guess, made by putting other elements into another crystal's structure, and relaxing or resizing it with learned potentials"}, "values": {"plasma_frequency_eV": 4.53, "rms_fermi_velocity_1e5_m_per_s": 5.89, "resistivity_times_mean_free_path_1e-16_ohm_m2": 14.9, "lowest_plasma_frequency_eV": 3.75, "highest_plasma_frequency_eV": 5.79, "resistivity_times_mean_free_path_along_best_axis_1e-16_ohm_m2": 9.52, "resistivity_times_mean_free_path_along_worst_axis_1e-16_ohm_m2": 20.7}, "ground_state": {"method": "r²SCAN", "program": "dft", "energy_above_hull_meV_per_atom": 0, "magnetic_order": "none"}, "notes_on_the_results": {"notes": ["The plasma frequency is 3.75 eV in the ab plane and 5.79 along c, with a root mean square of 4.53. On their own k-mesh, these sums have 0.59 states per eV and atom at the Fermi level.", "The resistivity times λ is 20.7 × 10⁻¹⁶ Ω m² in the ab plane and 9.52 along c, with a harmonic mean of 14.9."]}, "run_times": {"this_property": ["r²SCAN single point with band energies, 3 runs (4 atoms, 525 k-points): from 12 s (bands at 94 k-points) to 23 s (bands at 320 k-points) on 4 vCPUs (AMD EPYC), summing to 51 s.", "BoltzTraP2, band interpolation and Boltzmann transport, 2 runs (4 atoms, 3 bands): 4 s (94 irreducible k-points) and 5 s (231 irreducible k-points) on 4 vCPUs (AMD EPYC).", "Together these used 4.0 vCPU-minutes."]}}